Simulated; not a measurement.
{"material": "Fm-3m PbSe(100) on Cmc2₁ Ag₂GeS₃(010)", "family": "junctions of semiconductors and insulators", "design": {"substrate": "Ag2GeS3", "film": "PbSe", "fit": 1}, "method": "One abrupt interface between two stoichiometric slabs in vacuum, at 0 K, with the film strained to the substrate. Indices are on the axes of each space group's standard setting. Each crystal was relaxed beforehand in r²SCAN+rVV10 in VASP. The learned potential PET-MAD ranked its faces and endings, and with D3 chose the arrangement, and but for magnetic metals and some other magnets set the film's thinning and inner displacements and each slab's far face, which DFT holds as they are. r²SCAN+rVV10 in our DFT code (PAW, 480 eV, dipole correction) relaxed up to 6 Å on each side of the interface, and the same atoms of each slab alone, for up to three pairs of endings. The values are those of the pair with the highest work of separation less the cost of its two cuts, which is the potential's less what the bare slabs gain in DFT. Band edges are those of the unstrained bulk crystals in HSE06, plus any spin–orbit shift, lined up by the atoms' potentials in each slab's middle, and followed to the interface along any field there. The spin–orbit shifts of PbSe are HSE06's own, on that build. They're how far the whole zone's edges move, against the mean potential, when the coupling is turned on. The spin–orbit shifts of Ag₂GeS₃ are from r²SCAN in VASP.", "check_against_measurements": {"summary": "The valence offsets were compared with published measurements on 103 pairs, whatever face was measured, and the conduction offsets on 40, many of them derived from measured gaps. They were 0.91 and 0.93 eV off (root mean square). Half of the valence offsets were within 0.38 eV, but 19 missed by over 1 eV, and the worst by 3.9 eV. Sorted afterwards, those with a face that is said to be made neutral by a partly filled plane, or with a warning of a field, did no better than predicting no change, and those with a gap of over 6 eV were about 1.2 eV off. The work and the dipole are unchecked. About a fifth of the library was added after this comparison: most of its magnets, ordered alloys and semimetals, every crystal of over 24 atoms, and those with Pr, Nd or a noble gas.", "properties": {"valence offset": {"bar": "missed, with a mean error in a change of 0.92 eV, against a bar of 0.35 and 1.76 for predicting no change", "least_change_taken_as_resolved": "0.95 eV"}, "conduction offset": {"bar": "missed, with a mean error in a change of 0.70 eV, against a bar of 0.35 and 1.42 for predicting no change", "least_change_taken_as_resolved": "0.95 eV"}}}, "known_limit": "Our DFT code often warns that a k-mesh, which is shifted off Γ, lacks the crystal's symmetry. For 107 bulk crystals with that warning, the HSE06 gaps were within 0.1 eV of VASP's. Its effect on the slabs is untested.", "warnings": ["Nothing tests how far the two crystals would react in time, or whether this interface could be grown. Other faces, endings or oxygen contents can give very different values."], "caution": "Some of these results are doubtful; see the notes after them.", "substrate": {"formula": "Ag2GeS3", "space_group": "Cmc2_1", "lattice_lengths_A": [11.71, 6.995, 6.43], "face": "(010)", "cells_in_the_ending": 1, "outer_planes_before_relaxing": "Ag₂GeS, S₂ at 0.4 Å, GeS₂ at 1.2 Å, Ag₂S at 1.5 Å", "on_the_relaxed_bare_face": "each element's outermost atom lies at a depth of 0.0 Å for S, 0.9 Å for Ge and 1.0 Å for Ag", "hse06_gap_eV": 1.62, "r2scan_rvv10_gap_without_spin_orbit_coupling_eV": 0.92, "spin_orbit_coupling_included": true, "bare_ionisation_energy_eV": 6.19, "bare_electron_affinity_eV": 4.57}, "film": {"formula": "PbSe", "space_group": "Fm-3m", "lattice_lengths_A": [6.145, 6.145, 6.145], "face": "(100)", "cells_in_the_ending": 1, "outer_planes_before_relaxing": "PbSe, PbSe at 3.1 Å", "on_the_relaxed_bare_face": "each element's outermost atom lies at a depth of 0.0 Å for Se and 0.0 Å for Pb", "note": "The lattice lengths are the unstrained crystal's, and the bare levels the strained film's.", "hse06_gap_eV": 0.15, "r2scan_rvv10_gap_without_spin_orbit_coupling_eV": 0.57, "spin_orbit_coupling_included": true, "bare_ionisation_energy_eV": 4.5, "bare_electron_affinity_eV": 4.34}, "fit": "4 cells of PbSe(100) on 1 of Ag₂GeS₃(010), with [001] along [001], in 75.3 Å² and 148 atoms; the film is strained by +4.6% and −4.7% in the plane and +0.3% along its normal", "values": {"valence_offset_eV": 0.87, "conduction_offset_eV": -0.6, "work_of_separation_J_per_m2": 0.6, "shortest_distance_across_A": 2.41, "interface_dipole_eV": -0.83, "alignment": "straddling (type I), with the lower conduction edge in PbSe and the higher valence edge in PbSe"}, "standard_errors": {}, "definitions": {"valence_offset_eV": "The film's valence edge less the substrate's.", "conduction_offset_eV": "The film's conduction edge less the substrate's.", "work_of_separation_J_per_m2": "The energy to part the interface into two relaxed slabs, with the film still strained.", "shortest_distance_across_A": "The shortest distance between an atom of the substrate and one of the film.", "interface_dipole_eV": "How far joining raises the film's levels against the substrate's, from where a common vacuum level puts them."}, "search": ["the learned potential PET-MAD, with D3's dispersion, relaxed 32 placings, and has a work of separation of 0.61 J/m² for this one", "Ag₂GeS₃ ends, before relaxing and in one cell of its face, in Ag₂GeS, S₂ at 0.4 Å, GeS₂ at 1.2 Å, Ag₂S at 1.5 Å", "PbSe ends, before relaxing and in one cell of its face, in PbSe, PbSe at 3.1 Å"], "other_endings": [], "bonding": "shortest distance across 2.41 Å (Se–Ge, the film's atom first); contacts within 1.17 times their covalent radii and 0.7 Å of both atoms' shortest: Se–Ge 1.3 per nm² at 2.41 Å, Pb–S 1.3 per nm² at 2.80 Å", "structure": {"cell_A": [[6.43, 0.0, 0.0], [0.0, 11.71, 0.0], [0.0, 0.0, 60.48]], "symbols": "S Ag Ag Ge S S S S Ge Ag Ag S S Ag Ag Ge S S S S Ge Ag Ag S S Ag Ag Ge S S S S Ge Ag Ag S S Ag Ag Ge S S S S Ge Ag Ag S S Ag Ag Ge S S S S Ge Ag Ag S S Ag Ag Ge S S S S Ge Ag Ag S S Ag Ag Ge S S S S Ge Ag Ag S Pb Se Pb Se Pb Se Pb Se Pb Se Pb Se Pb Se Pb Se Pb Se Pb Se Pb Se Pb Se Pb Se Pb Se Pb Se Pb Se Pb Se Pb Se Pb Se Pb Se Pb Se Pb Se Pb Se Pb Se Pb Se Pb Se Pb Se Pb Se Pb Se Pb Se Pb Se Pb Se", "substrate_atoms": 84, "positions_from_the_learned_potential_A": [[1.33, 0.0, 6.94], [2.88, 3.69, 7.91], [2.87, 8.01, 7.91], [3.26, 0.0, 7.8], [0.58, 4.07, 7.2], [0.57, 7.64, 7.21], [4.38, 1.79, 8.18], [4.38, 9.92, 8.18], [0.15, 5.86, 8.35], [0.55, 1.87, 8.5], [0.55, 9.85, 8.5], [4.2, 5.86, 8.56], [1.04, 5.86, 10.5], [3.25, 9.85, 10.45], [3.24, 1.85, 10.45], [3.37, 5.85, 10.67], [0.78, 9.85, 10.98], [0.78, 1.86, 10.98], [3.93, 7.7, 11.69], [3.93, 4.01, 11.69], [0.18, 0.0, 11.93], [6.42, 7.66, 12.01], [6.42, 4.05, 12.01], [4.28, 0.0, 12.06], [1.06, 0.0, 14.04], [3.21, 4.05, 14.09], [3.21, 7.66, 14.09], [3.4, 0.0, 14.17], [0.72, 4.01, 14.41], [0.72, 7.7, 14.41], [3.93, 1.85, 15.19], [3.93, 9.86, 15.19], [0.18, 5.85, 15.43], [6.42, 1.8, 15.51], [6.42, 9.91, 15.51], [4.28, 5.85, 15.56], [1.06, 5.85, 17.54], [3.21, 9.91, 17.59], [3.21, 1.8, 17.59], [3.4, 5.85, 17.67], [0.72, 9.86, 17.91], [0.72, 1.85, 17.91], [3.93, 7.7, 18.69], [3.93, 4.01, 18.69], [0.18, 0.0, 18.93], [6.42, 7.66, 19.01], [6.42, 4.05, 19.01], [4.28, 0.0, 19.06], [1.06, 0.0, 21.03], [3.21, 4.05, 21.08], [3.21, 7.66, 21.08], [3.4, 0.0, 21.17], [0.72, 4.01, 21.41], [0.72, 7.7, 21.41], [3.93, 1.85, 22.18], [3.93, 9.86, 22.18], [0.18, 5.85, 22.42], [6.42, 1.8, 22.51], [6.42, 9.91, 22.51], [4.28, 5.85, 22.56], [1.06, 5.85, 24.53], [3.21, 9.91, 24.58], [3.21, 1.8, 24.58], [3.4, 5.85, 24.66], [0.7, 9.84, 24.93], [0.71, 1.87, 24.92], [4.05, 7.72, 25.57], [4.06, 3.99, 25.57], [0.18, 0.0, 25.88], [0.07, 7.65, 26.25], [0.09, 4.05, 26.26], [4.26, 0.0, 26.05], [0.97, 0.01, 28.04], [3.89, 3.97, 28.03], [3.88, 7.74, 28.04], [3.32, 0.01, 28.12], [1.3, 4.08, 28.47], [1.29, 7.64, 28.46], [3.85, 1.74, 29.33], [3.85, 9.98, 29.33], [0.47, 5.86, 29.45], [6.19, 2.21, 28.75], [6.18, 9.5, 28.76], [4.69, 5.85, 29.46], [1.73, 5.88, 53.52], [5.28, 5.88, 53.54], [5.18, 5.88, 50.62], [1.93, 5.88, 50.62], [1.92, 5.88, 47.44], [5.13, 5.88, 47.44], [5.13, 5.88, 44.36], [1.92, 5.88, 44.36], [1.92, 5.88, 41.28], [5.13, 5.88, 41.28], [5.13, 5.88, 38.19], [1.92, 5.88, 38.19], [1.75, 5.88, 35.24], [5.32, 5.88, 35.26], [4.64, 5.87, 32.24], [1.19, 5.88, 31.76], [1.73, 0.03, 53.52], [5.28, 0.03, 53.54], [5.18, 0.03, 50.62], [1.93, 0.03, 50.62], [1.92, 0.03, 47.44], [5.13, 0.03, 47.44], [5.13, 0.03, 44.36], [1.92, 0.03, 44.36], [1.92, 0.03, 41.28], [5.13, 0.03, 41.28], [5.13, 0.03, 38.19], [1.92, 0.03, 38.19], [1.75, 0.03, 35.02], [5.18, 0.02, 35.06], [4.71, 0.02, 31.73], [1.81, 0.02, 32.11], [4.95, 8.81, 53.52], [2.07, 8.81, 53.54], [1.96, 8.81, 50.62], [5.15, 8.81, 50.62], [5.13, 8.81, 47.44], [1.92, 8.81, 47.44], [1.92, 8.81, 44.36], [5.13, 8.81, 44.36], [5.13, 8.81, 41.28], [1.92, 8.81, 41.28], [1.92, 8.81, 38.19], [5.13, 8.81, 38.19], [5.08, 8.85, 35.01], [2.03, 8.78, 34.93], [1.71, 8.86, 31.93], [5.28, 8.79, 32.15], [4.95, 2.95, 53.52], [2.07, 2.96, 53.54], [1.96, 2.95, 50.62], [5.15, 2.95, 50.62], [5.13, 2.96, 47.44], [1.92, 2.96, 47.44], [1.92, 2.96, 44.36], [5.13, 2.96, 44.36], [5.13, 2.96, 41.28], [1.92, 2.96, 41.28], [1.92, 2.96, 38.19], [5.13, 2.96, 38.19], [5.07, 2.91, 35.01], [2.03, 2.98, 34.94], [1.71, 2.89, 31.93], [5.28, 2.96, 32.15]], "relaxed_positions_A": [[1.33, 0.0, 6.94], [2.88, 3.69, 7.91], [2.87, 8.01, 7.91], [3.26, 0.0, 7.8], [0.58, 4.07, 7.2], [0.57, 7.64, 7.21], [4.38, 1.79, 8.18], [4.38, 9.92, 8.18], [0.15, 5.86, 8.35], [0.55, 1.87, 8.5], [0.55, 9.85, 8.5], [4.2, 5.86, 8.56], [1.04, 5.86, 10.5], [3.25, 9.85, 10.45], [3.24, 1.85, 10.45], [3.37, 5.85, 10.67], [0.78, 9.85, 10.98], [0.78, 1.86, 10.98], [3.93, 7.7, 11.69], [3.93, 4.01, 11.69], [0.18, 0.0, 11.93], [6.42, 7.66, 12.01], [6.42, 4.05, 12.01], [4.28, 0.0, 12.06], [1.06, 0.0, 14.04], [3.21, 4.05, 14.09], [3.21, 7.66, 14.09], [3.4, 0.0, 14.17], [0.72, 4.01, 14.41], [0.72, 7.7, 14.41], [3.93, 1.85, 15.19], [3.93, 9.86, 15.19], [0.18, 5.85, 15.43], [6.42, 1.8, 15.51], [6.42, 9.91, 15.51], [4.28, 5.85, 15.56], [1.06, 5.85, 17.54], [3.21, 9.91, 17.59], [3.21, 1.8, 17.59], [3.4, 5.85, 17.67], [0.72, 9.86, 17.91], [0.72, 1.85, 17.91], [3.93, 7.7, 18.69], [3.93, 4.01, 18.69], [0.18, 0.0, 18.93], [6.42, 7.66, 19.01], [6.42, 4.05, 19.01], [4.28, 0.0, 19.06], [1.06, 0.0, 21.03], [3.21, 4.05, 21.08], [3.21, 7.66, 21.08], [3.4, 0.0, 21.17], [0.72, 4.01, 21.41], [0.72, 7.7, 21.41], [3.93, 1.85, 22.18], [3.93, 9.86, 22.18], [0.18, 5.85, 22.42], [6.42, 1.8, 22.51], [6.42, 9.91, 22.51], [4.28, 5.85, 22.56], [1.06, 5.85, 24.53], [3.21, 9.91, 24.58], [3.21, 1.8, 24.58], [3.4, 5.85, 24.66], [0.7, 9.85, 24.93], [0.7, 1.87, 24.93], [4.05, 7.72, 25.58], [4.05, 3.99, 25.58], [0.18, 0.0, 25.91], [0.07, 7.67, 26.26], [0.07, 4.04, 26.27], [4.26, 0.0, 26.05], [0.98, 0.01, 28.05], [3.89, 3.95, 28.05], [3.88, 7.77, 28.05], [3.34, 0.01, 28.13], [1.29, 4.08, 28.47], [1.29, 7.64, 28.46], [3.86, 1.75, 29.34], [3.86, 9.98, 29.34], [0.47, 5.87, 29.46], [6.21, 2.21, 28.82], [6.21, 9.51, 28.83], [4.69, 5.86, 29.47], [1.76, 5.87, 53.51], [5.31, 5.88, 53.53], [5.2, 5.87, 50.6], [1.96, 5.87, 50.61], [1.94, 5.88, 47.43], [5.16, 5.88, 47.43], [5.16, 5.88, 44.35], [1.94, 5.88, 44.35], [1.94, 5.88, 41.26], [5.16, 5.88, 41.26], [5.16, 5.88, 38.18], [1.94, 5.88, 38.18], [1.75, 5.88, 35.24], [5.32, 5.88, 35.24], [4.59, 5.87, 32.26], [1.22, 5.87, 31.75], [1.76, 0.02, 53.51], [5.31, 0.02, 53.53], [5.2, 0.02, 50.6], [1.96, 0.02, 50.61], [1.94, 0.02, 47.43], [5.16, 0.02, 47.43], [5.16, 0.02, 44.35], [1.94, 0.02, 44.35], [1.94, 0.02, 41.26], [5.16, 0.02, 41.26], [5.16, 0.02, 38.18], [1.94, 0.02, 38.18], [1.72, 0.02, 35.01], [5.16, 0.02, 35.0], [4.74, 0.02, 31.83], [1.83, 0.02, 32.07], [4.98, 8.8, 53.51], [2.1, 8.8, 53.53], [1.99, 8.8, 50.6], [5.17, 8.8, 50.61], [5.16, 8.8, 47.43], [1.94, 8.8, 47.43], [1.94, 8.8, 44.35], [5.16, 8.8, 44.35], [5.16, 8.8, 41.26], [1.94, 8.8, 41.26], [1.94, 8.8, 38.18], [5.16, 8.8, 38.18], [5.06, 8.83, 35.02], [2.02, 8.78, 34.93], [1.71, 8.86, 31.95], [5.27, 8.77, 32.13], [4.98, 2.95, 53.51], [2.1, 2.95, 53.53], [1.99, 2.95, 50.6], [5.17, 2.94, 50.61], [5.16, 2.95, 47.43], [1.94, 2.95, 47.43], [1.94, 2.95, 44.35], [5.16, 2.95, 44.35], [5.16, 2.95, 41.26], [1.94, 2.95, 41.26], [1.94, 2.95, 38.18], [5.16, 2.95, 38.18], [5.06, 2.92, 35.02], [2.02, 2.97, 34.93], [1.71, 2.89, 31.95], [5.27, 2.98, 32.13]], "largest_force_eV_per_A": 0.074}, "notes_on_the_results": {"warnings": ["Spin–orbit coupling may close or invert PbSe's gap, so its edges may be out by a few tenths of an eV.", "The comparison with measurements had no search of the whole zone, and took every spin–orbit shift from r²SCAN, so it doesn't test how the edges of PbSe are found here."]}, "run_times": ["structure search with the learned potential PET-MAD and D3 (148 atoms): 363 s on 16 vCPUs (AMD EPYC).", "r²SCAN+rVV10 potentials and edges of a bulk crystal in our DFT code, 2 runs (2 to 12 atoms): 4 to 7 s each on 16 vCPUs (AMD EPYC).", "HSE06 band edges of a bulk crystal in our DFT code, 2 runs (2 to 12 atoms): 6 to 14 s each on 16 vCPUs (AMD EPYC).", "r²SCAN+rVV10 relaxation of a slab in our DFT code, 3 runs (64 to 148 atoms): 102 to 1,267 s each on 16 vCPUs (AMD EPYC, Intel Xeon).", "r²SCAN+rVV10 single point of a slab in our DFT code, 3 runs (64 to 148 atoms): 41 to 200 s each on 16 vCPUs (AMD EPYC, Intel Xeon).", "HSE06 band edges of Ag₂GeS₃, at listed points and over the zone, in our DFT code (12 atoms): 29 s on 16 vCPUs (AMD EPYC).", "HSE06 band edges of PbSe, at listed points and over the zone, in our DFT code (2 atoms): 9 s on 16 vCPUs (Intel Xeon).", "HSE06 band edges of PbSe over the zone, without and with spin–orbit coupling, each started from r²SCAN, in our DFT code (2 atoms): 41 s on 16 vCPUs (Intel Xeon)."]}